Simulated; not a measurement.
{"material": "P4/mbm Nb₃B₂(110) on I4/mmm Sr₄P₂O(001)", "family": "metals on semiconductors and insulators", "design": {"substrate": "Sr4P2O", "film": "Nb3B2", "fit": 1}, "method": "One abrupt interface between two stoichiometric slabs in vacuum, at 0 K, with the film strained to the substrate. Indices are on the axes of each space group's standard setting. Each crystal was relaxed beforehand in r²SCAN+rVV10 in VASP. The learned potential PET-MAD ranked its faces and endings, and with D3 chose the arrangement, and but for magnetic metals and some other magnets set the film's thinning and inner displacements and each slab's far face, which DFT holds as they are. r²SCAN+rVV10 in our DFT code (PAW, 480 eV, dipole correction) relaxed up to 6 Å on each side of the interface, and the same atoms of each slab alone, for up to three pairs of endings. The values are those of the pair with the highest work of separation less the cost of its two cuts, which is the potential's less what the bare slabs gain in DFT. Band edges are those of the unstrained bulk crystals in HSE06, plus any spin–orbit shift from r²SCAN in VASP, lined up by the atoms' potentials in each slab's middle, and followed to the interface along any field there.", "check_against_measurements": {"summary": "The barriers were compared with published measurements on 249 pairs, whatever face was measured and with a pair's two barriers related by its measured gap, and were 0.45 eV off for electrons and 0.53 for holes (root mean square), with the largest misses on wide gaps. Their differences between two substrates under one metal beat predicting none, though for electrons only narrowly without the gaps of over 5 eV, but those between two metals on one substrate didn't: they were 0.44 eV off against 0.38, though 70% of those measured at 0.2 eV or more had the right sign. The works were compared with those of 62 pairs, mostly from liquid drops on ceramics or glass and then raised by 28% (the median by which the solid metals' calculated surface energies exceed their liquids' measured surface tensions), and were 0.76 J/m² too high on average, most of all on nitrides, SiC and diamond, and their differences were worse than predicting none (1.04 against 0.54 J/m²). The dipole is unchecked. Where two metals' barriers were calculated to differ by 0.65 eV or more, the measured difference was typically a third of that, so a ranking of metals is the calculation's, and may not hold in real contacts. The 25 electron barriers that were calculated at 0.6 eV or less, with 1.5 eV or more for holes, were 0.5 eV too low on average. About a fifth of the library was added after this comparison: most of its magnets, ordered alloys and semimetals, every crystal of over 24 atoms, and those with Pr, Nd or a noble gas. Eleven electron barriers with those metals, seven of them Cr's, were then 0.77 eV off, or 0.43 without Cr on BN, which was 2.2 eV too low. Three more were stopped unfinished.", "properties": {"electron barrier": {"bar": "missed, with an error in a change of substrate of 0.63 eV, against a bar of 0.40 and 1.31 for predicting no change", "least_change_taken_as_resolved": "0.65 eV"}, "hole barrier": {"bar": "missed, with an error in a change of substrate of 0.80 eV, against a bar of 0.40 and 1.71 for predicting no change", "least_change_taken_as_resolved": "0.8 eV"}}, "failed": {"a barrier's change between two metals on one substrate": "an error of 0.44 eV, against a bar of 0.40 and 0.38 for predicting no change", "work of separation": "an error in a change of 1.04 J/m², against a bar of 0.45 and 0.54 for predicting no change"}}, "known_limit": "Against measurements of liquid metals on crystals with a gap, this method's works of separation did worse than predicting no change. They are those of ideal, clean faces, and can be many times the measured ones, above all on diamond, SiC and nitrides. Our DFT code often warns that a k-mesh, which is shifted off Γ, lacks the crystal's symmetry. For 107 bulk crystals with that warning, the HSE06 gaps were within 0.1 eV of VASP's. Its effect on the slabs is untested.", "warnings": ["Nothing tests how far the two crystals would react in time, or whether this interface could be grown. Other faces, endings or oxygen contents can give very different values."], "caution": "Some of these results are doubtful; see the notes after them.", "substrate": {"formula": "Sr4P2O", "space_group": "I4/mmm", "lattice_lengths_A": [4.796, 4.796, 15.947], "face": "(001)", "cells_in_the_ending": 1, "outer_planes_before_relaxing": "Sr, P at 0.6 Å, Sr₂O at 2.8 Å", "on_the_relaxed_bare_face": "each element's outermost atom lies at a depth of 0.0 Å for Sr, 0.6 Å for P and 2.6 Å for O", "hse06_gap_eV": 1.91, "r2scan_rvv10_gap_without_spin_orbit_coupling_eV": 1.52, "spin_orbit_coupling_included": true, "bare_ionisation_energy_eV": 3.77, "bare_electron_affinity_eV": 1.86}, "film": {"formula": "Nb3B2", "space_group": "P4/mbm", "lattice_lengths_A": [6.195, 6.195, 3.289], "face": "(110)", "cells_in_the_ending": 1, "outer_planes_before_relaxing": "Nb, Nb at 0.6 Å, B at 1.3 Å, Nb₂B₂ at 2.2 Å (the cut goes through a plane of Nb₂, and leaves it partly filled, with Nb)", "on_the_relaxed_bare_face": "each element's outermost atom lies at a depth of 0.0 Å for Nb and 1.4 Å for B", "note": "The lattice lengths are the unstrained crystal's, and the bare levels the strained film's.", "bare_work_function_eV": 3.69}, "fit": "4 cells of Nb₃B₂(110) on 5 of Sr₄P₂O(001), with [001] along [1-10], in 115.0 Å² and 225 atoms; the film is strained by +3.1% and −3.2% in the plane and +0.1% along its normal", "values": {"electron_barrier_eV": 0.55, "hole_barrier_eV": 1.35, "work_of_separation_J_per_m2": 1.56, "shortest_distance_across_A": 2.57, "interface_dipole_eV": 1.28}, "standard_errors": {}, "definitions": {"electron_barrier_eV": "The substrate's conduction edge less the Fermi level.", "hole_barrier_eV": "The Fermi level less the substrate's valence edge.", "work_of_separation_J_per_m2": "The energy to part the interface into two relaxed slabs, with the film still strained.", "shortest_distance_across_A": "The shortest distance between an atom of the substrate and one of the film.", "interface_dipole_eV": "How far joining raises the film's levels against the substrate's, from where a common vacuum level puts them."}, "search": ["the learned potential PET-MAD, with D3's dispersion, relaxed 30 placings of 3 pairs of endings, and has a work of separation of 1.70 J/m² for this one", "Sr₄P₂O ends, before relaxing and in one cell of its face, in Sr, P at 0.6 Å, Sr₂O at 2.8 Å", "Nb₃B₂ ends, before relaxing and in one cell of its face, in Nb, Nb at 0.6 Å, B at 1.3 Å, Nb₂B₂ at 2.2 Å (the cut goes through a plane of Nb₂, and leaves it partly filled, with Nb)"], "other_endings": ["in the same DFT with Nb₃B₂ ending in B, Nb₂B₂ at 0.9 Å, B at 1.8 Å, Nb at 2.5 Å, which ranks 0.12 J/m² behind: electron barrier 0.82 eV, hole barrier 1.08 eV, dipole +2.08 eV and work of separation 1.32 J/m², with a bare work function of 4.76 eV for Nb₃B₂ and B–P nearest across (its joined cell's furthest atom, of P, moved 1.21 Å; less sure, for a rearranged joined cell and the start of a reaction or of mixing)", "in the same DFT with Nb₃B₂ ending in Nb, Nb₂ at 0.6 Å, Nb at 1.3 Å, B at 1.9 Å, which ranks 0.24 J/m² behind: electron barrier −0.08 eV, hole barrier 1.99 eV, dipole +3.01 eV and work of separation 1.21 J/m², with a bare work function of 4.79 eV for Nb₃B₂ and Nb–P nearest across (its joined cell's furthest atom, of Sr, moved 0.67 Å; less sure, for charge in r²SCAN's own bands and a negative barrier)"], "bonding": "shortest distance across 2.57 Å (Nb–P, the film's atom first); contacts within 1.17 times their covalent radii and 0.7 Å of both atoms' shortest: Nb–P 7.0 per nm² at 2.57–2.80 Å, B–Sr 4.3 per nm² at 2.74–3.19 Å, Nb–Sr 11.3 per nm² at 2.95–3.73 Å", "structure": {"cell_A": [[4.796, 4.796, 0.0], [-14.388, 9.592, 0.0], [0.0, 0.0, 50.4]], "symbols": "Sr P Sr Sr O P Sr Sr P Sr Sr O P Sr Sr P Sr Sr O P Sr Sr P Sr Sr O P Sr Sr P Sr Sr O P Sr Sr P Sr Sr O P Sr Sr P Sr Sr O P Sr Sr P Sr Sr O P Sr Sr P Sr Sr O P Sr Sr P Sr Sr O P Sr Sr P Sr Sr O P Sr Sr P Sr Sr O P Sr Sr P Sr Sr O P Sr Sr P Sr Sr O P Sr Sr P Sr Sr O P Sr Nb Nb B Nb Nb B B B Nb Nb Nb Nb B Nb Nb B B B Nb Nb Nb Nb B Nb Nb B B B Nb Nb Nb Nb B Nb Nb B B B Nb Nb Nb Nb B Nb Nb B B B Nb Nb Nb Nb B Nb Nb B B B Nb Nb Nb Nb B Nb Nb B B B Nb Nb Nb Nb B Nb Nb B B B Nb Nb Nb Nb B Nb Nb B B B Nb Nb Nb Nb B Nb Nb B B B Nb Nb Nb Nb B Nb Nb B B B Nb Nb Nb Nb B Nb Nb B B B Nb Nb", "substrate_atoms": 105, "positions_from_the_learned_potential_A": [[-9.59, 9.6, 7.18], [-7.2, 11.98, 7.75], [-7.2, 9.59, 9.89], [-9.6, 11.99, 9.89], [-9.59, 9.59, 9.77], [-7.19, 11.99, 12.1], [-9.59, 9.59, 12.74], [-7.19, 11.99, 15.13], [-9.59, 9.59, 15.76], [-9.59, 11.99, 17.92], [-7.19, 9.59, 17.92], [-7.19, 11.99, 17.92], [-9.59, 9.59, 20.07], [-7.19, 11.99, 20.71], [-9.59, 9.59, 23.1], [-7.19, 11.99, 23.74], [-7.16, 9.52, 25.84], [-9.62, 11.94, 25.56], [-9.58, 9.57, 25.55], [-7.5, 12.02, 27.51], [-9.0, 9.96, 29.19], [-4.79, 4.81, 7.18], [-2.4, 7.19, 7.75], [-2.4, 4.8, 9.89], [-4.8, 7.19, 9.89], [-4.8, 4.79, 9.77], [-2.4, 7.19, 12.1], [-4.8, 4.8, 12.74], [-2.4, 7.19, 15.13], [-4.8, 4.8, 15.76], [-4.8, 7.19, 17.92], [-2.4, 4.8, 17.92], [-2.4, 7.19, 17.92], [-4.8, 4.8, 20.07], [-2.4, 7.19, 20.71], [-4.8, 4.8, 23.1], [-2.4, 7.19, 23.74], [-2.38, 4.78, 25.83], [-4.73, 7.26, 26.38], [-4.72, 4.75, 26.38], [-2.22, 7.2, 28.29], [-4.22, 4.03, 28.83], [-4.79, 9.6, 7.18], [-7.2, 7.19, 7.75], [-2.4, 9.59, 9.89], [-9.6, 7.19, 9.89], [-4.8, 9.59, 9.77], [-7.19, 7.19, 12.1], [-4.8, 9.59, 12.74], [-7.19, 7.19, 15.13], [-4.8, 9.59, 15.76], [-9.59, 7.19, 17.92], [-7.19, 4.8, 17.92], [-7.19, 7.19, 17.92], [-4.8, 9.59, 20.07], [-7.19, 7.19, 20.71], [-4.8, 9.59, 23.1], [-7.19, 7.19, 23.74], [-7.21, 4.91, 26.32], [-9.6, 7.17, 25.84], [-4.73, 9.56, 25.66], [-7.41, 7.5, 28.22], [-5.73, 11.34, 29.44], [0.0, 0.01, 7.18], [2.39, 2.39, 7.75], [-11.99, 9.59, 9.89], [-0.0, 2.4, 9.89], [-9.59, 14.39, 9.77], [2.4, 2.4, 12.1], [0.0, 0.0, 12.74], [2.4, 2.4, 15.13], [4.8, 4.8, 15.76], [0.0, 2.4, 17.92], [-11.99, 9.59, 17.92], [2.4, 2.4, 17.92], [0.0, 0.0, 20.07], [2.4, 2.4, 20.71], [0.0, 0.0, 23.1], [2.4, 2.4, 23.74], [-11.92, 9.56, 25.72], [0.11, 2.47, 26.0], [0.01, 0.02, 25.7], [2.24, 2.76, 28.52], [-9.39, 14.03, 28.12], [0.0, 4.81, 7.18], [-2.4, 2.39, 7.75], [2.4, 4.8, 9.89], [-0.0, 7.19, 9.89], [-0.0, 4.79, 9.77], [-2.4, 2.4, 12.1], [0.0, 4.8, 12.74], [-2.4, 2.4, 15.13], [-0.0, 4.8, 15.76], [0.0, 7.19, 17.92], [2.4, 4.8, 17.92], [-2.4, 2.4, 17.92], [0.0, 4.8, 20.07], [-2.4, 2.4, 20.71], [0.0, 4.8, 23.1], [-2.4, 2.4, 23.74], [2.37, 4.92, 25.99], [-0.16, 7.21, 25.8], [-0.0, 4.83, 25.68], [-1.85, 2.06, 28.35], [-0.39, 5.1, 29.24], [0.32, 2.33, 43.22], [-13.79, 9.24, 42.57], [-1.09, 3.73, 41.9], [-1.27, 1.51, 41.09], [-3.37, 3.61, 41.23], [1.2, 1.44, 41.17], [-11.92, 9.77, 41.16], [-1.18, 3.82, 40.18], [-13.75, 9.2, 39.59], [-2.66, 5.31, 39.02], [0.34, 2.3, 38.95], [-2.37, 2.61, 38.35], [-12.55, 10.4, 37.72], [-7.88, 12.92, 36.79], [-0.43, 0.67, 36.79], [-1.8, 4.44, 36.79], [-0.52, 3.17, 36.79], [-12.55, 10.4, 35.88], [-2.37, 2.6, 35.23], [0.34, 2.3, 34.62], [-2.66, 5.3, 34.59], [-13.76, 9.2, 34.02], [-1.17, 3.82, 33.41], [-1.28, 1.52, 32.49], [-3.38, 3.63, 32.4], [1.2, 1.46, 32.42], [-11.92, 9.79, 32.47], [-1.11, 3.74, 31.67], [-13.76, 9.2, 31.12], [0.24, 2.22, 30.2], [-8.07, 5.93, 43.22], [-3.0, 8.04, 42.57], [-9.48, 7.33, 41.9], [-4.86, 9.91, 41.09], [-6.96, 12.01, 41.23], [-7.19, 5.04, 41.17], [-1.13, 8.57, 41.16], [-9.57, 7.42, 40.18], [-2.96, 8.0, 39.59], [-11.05, 8.9, 39.02], [-8.05, 5.9, 38.95], [-5.97, 11.01, 38.35], [-6.56, 4.4, 37.72], [-1.89, 6.93, 36.79], [-4.03, 9.07, 36.79], [-10.19, 8.03, 36.79], [-8.91, 6.77, 36.79], [-6.55, 4.4, 35.88], [-5.96, 11.0, 35.23], [-8.05, 5.89, 34.61], [-11.05, 8.9, 34.59], [-2.95, 8.0, 33.99], [-9.55, 7.4, 33.43], [-4.84, 9.9, 32.41], [-6.98, 12.04, 32.43], [-7.2, 4.98, 32.4], [-1.13, 8.52, 32.45], [-9.48, 7.38, 31.72], [-2.9, 7.93, 30.83], [-7.76, 5.88, 30.22], [2.72, 4.73, 43.22], [-11.4, 11.64, 42.57], [1.31, 6.13, 41.9], [1.13, 3.91, 41.09], [-0.97, 6.01, 41.23], [3.6, 3.84, 41.17], [-9.52, 12.16, 41.16], [1.22, 6.22, 40.18], [-11.35, 11.6, 39.59], [-0.26, 7.7, 39.02], [2.74, 4.7, 38.95], [0.03, 5.01, 38.35], [-10.15, 12.8, 37.72], [-10.28, 10.53, 36.79], [1.97, 3.07, 36.79], [0.6, 6.83, 36.79], [1.88, 5.57, 36.79], [-10.15, 12.79, 35.88], [0.03, 5.0, 35.23], [2.73, 4.69, 34.62], [-0.26, 7.7, 34.59], [-11.36, 11.6, 34.01], [1.21, 6.2, 33.4], [1.11, 3.91, 32.44], [-1.0, 6.03, 32.43], [3.56, 3.83, 32.41], [-9.55, 12.14, 32.46], [1.26, 6.14, 31.65], [-11.4, 11.62, 30.98], [2.7, 4.86, 30.21], [-5.68, 8.32, 43.22], [-5.4, 5.64, 42.57], [-7.08, 9.73, 41.9], [-7.26, 7.51, 41.09], [-9.36, 9.61, 41.23], [-4.8, 7.44, 41.17], [-3.53, 6.17, 41.16], [-7.17, 9.81, 40.18], [-5.36, 5.61, 39.59], [-8.66, 11.3, 39.02], [-5.65, 8.29, 38.95], [-8.36, 8.61, 38.35], [-4.16, 6.8, 37.72], [-4.29, 4.53, 36.79], [-6.43, 6.67, 36.79], [-7.79, 10.43, 36.79], [-6.51, 9.17, 36.79], [-4.15, 6.8, 35.88], [-8.35, 8.61, 35.23], [-5.64, 8.3, 34.6], [-8.65, 11.3, 34.58], [-5.36, 5.61, 34.02], [-7.15, 9.81, 33.36], [-7.25, 7.51, 32.46], [-9.4, 9.63, 32.41], [-4.74, 7.47, 32.38], [-3.49, 6.19, 32.47], [-7.08, 9.76, 31.59], [-5.34, 5.6, 31.15], [-5.74, 8.12, 30.21]], "relaxed_positions_A": [[-9.59, 9.6, 7.18], [-7.2, 11.98, 7.75], [-7.2, 9.59, 9.89], [-9.6, 11.99, 9.89], [-9.59, 9.59, 9.77], [-7.19, 11.99, 12.1], [-9.59, 9.59, 12.74], [-7.19, 11.99, 15.13], [-9.59, 9.59, 15.76], [-9.59, 11.99, 17.92], [-7.19, 9.59, 17.92], [-7.19, 11.99, 17.92], [-9.59, 9.59, 20.07], [-7.19, 11.99, 20.71], [-9.59, 9.59, 23.1], [-7.19, 11.99, 23.74], [-7.16, 9.54, 25.81], [-9.61, 11.94, 25.55], [-9.59, 9.57, 25.54], [-7.51, 12.04, 27.57], [-9.12, 9.87, 29.18], [-4.79, 4.81, 7.18], [-2.4, 7.19, 7.75], [-2.4, 4.8, 9.89], [-4.8, 7.19, 9.89], [-4.8, 4.79, 9.77], [-2.4, 7.19, 12.1], [-4.8, 4.8, 12.74], [-2.4, 7.19, 15.13], [-4.8, 4.8, 15.76], [-4.8, 7.19, 17.92], [-2.4, 4.8, 17.92], [-2.4, 7.19, 17.92], [-4.8, 4.8, 20.07], [-2.4, 7.19, 20.71], [-4.8, 4.8, 23.1], [-2.4, 7.19, 23.74], [-2.39, 4.79, 25.83], [-4.74, 7.26, 26.39], [-4.74, 4.76, 26.3], [-2.23, 7.15, 28.31], [-4.26, 4.04, 28.81], [-4.79, 9.6, 7.18], [-7.2, 7.19, 7.75], [-2.4, 9.59, 9.89], [-9.6, 7.19, 9.89], [-4.8, 9.59, 9.77], [-7.19, 7.19, 12.1], [-4.8, 9.59, 12.74], [-7.19, 7.19, 15.13], [-4.8, 9.59, 15.76], [-9.59, 7.19, 17.92], [-7.19, 4.8, 17.92], [-7.19, 7.19, 17.92], [-4.8, 9.59, 20.07], [-7.19, 7.19, 20.71], [-4.8, 9.59, 23.1], [-7.19, 7.19, 23.74], [-7.22, 4.89, 26.34], [-9.59, 7.17, 25.82], [-4.74, 9.56, 25.65], [-7.41, 7.5, 28.17], [-5.76, 11.12, 29.42], [0.0, 0.01, 7.18], [2.39, 2.39, 7.75], [-11.99, 9.59, 9.89], [-0.0, 2.4, 9.89], [-9.59, 14.39, 9.77], [2.4, 2.4, 12.1], [0.0, 0.0, 12.74], [2.4, 2.4, 15.13], [4.8, 4.8, 15.76], [0.0, 2.4, 17.92], [-11.99, 9.59, 17.92], [2.4, 2.4, 17.92], [0.0, 0.0, 20.07], [2.4, 2.4, 20.71], [0.0, 0.0, 23.1], [2.4, 2.4, 23.74], [-11.94, 9.53, 25.7], [0.1, 2.46, 25.98], [-0.0, 0.02, 25.67], [2.21, 2.77, 28.56], [-9.44, 14.02, 28.12], [0.0, 4.81, 7.18], [-2.4, 2.39, 7.75], [2.4, 4.8, 9.89], [-0.0, 7.19, 9.89], [-0.0, 4.79, 9.77], [-2.4, 2.4, 12.1], [0.0, 4.8, 12.74], [-2.4, 2.4, 15.13], [0.0, 4.8, 15.76], [0.0, 7.19, 17.92], [2.4, 4.8, 17.92], [-2.4, 2.4, 17.92], [0.0, 4.8, 20.07], [-2.4, 2.4, 20.71], [0.0, 4.8, 23.1], [-2.4, 2.4, 23.74], [2.37, 4.93, 25.96], [-0.15, 7.21, 25.76], [-0.0, 4.82, 25.67], [-1.88, 2.08, 28.32], [-0.33, 5.1, 29.21], [0.33, 2.34, 43.28], [-13.78, 9.25, 42.64], [-1.08, 3.75, 41.96], [-1.26, 1.53, 41.15], [-3.36, 3.63, 41.29], [1.21, 1.46, 41.23], [-11.91, 9.78, 41.22], [-1.17, 3.83, 40.24], [-13.74, 9.22, 39.65], [-2.65, 5.32, 39.08], [0.36, 2.31, 39.01], [-2.36, 2.63, 38.41], [-12.54, 10.41, 37.78], [-7.87, 12.94, 36.85], [-0.42, 0.69, 36.85], [-1.79, 4.45, 36.85], [-0.51, 3.19, 36.85], [-12.53, 10.4, 35.94], [-2.36, 2.62, 35.29], [0.36, 2.31, 34.68], [-2.64, 5.32, 34.63], [-13.75, 9.21, 34.07], [-1.14, 3.82, 33.44], [-1.28, 1.53, 32.52], [-3.37, 3.63, 32.41], [1.19, 1.48, 32.46], [-11.91, 9.81, 32.48], [-1.08, 3.74, 31.69], [-13.75, 9.24, 31.14], [0.18, 2.17, 30.22], [-8.06, 5.94, 43.28], [-2.99, 8.06, 42.64], [-9.47, 7.34, 41.96], [-4.85, 9.92, 41.15], [-6.95, 12.02, 41.29], [-7.18, 5.05, 41.23], [-1.12, 8.58, 41.22], [-9.56, 7.43, 40.24], [-2.95, 8.02, 39.65], [-11.04, 8.92, 39.08], [-8.04, 5.91, 39.01], [-5.95, 11.02, 38.41], [-6.54, 4.42, 37.78], [-1.88, 6.94, 36.85], [-4.02, 9.08, 36.85], [-10.18, 8.05, 36.85], [-8.9, 6.78, 36.85], [-6.53, 4.4, 35.94], [-5.95, 11.02, 35.28], [-8.03, 5.89, 34.67], [-11.04, 8.91, 34.62], [-2.93, 8.01, 34.05], [-9.53, 7.4, 33.43], [-4.84, 9.92, 32.46], [-6.97, 12.05, 32.44], [-7.19, 5.0, 32.43], [-1.14, 8.54, 32.46], [-9.42, 7.35, 31.69], [-2.91, 7.97, 30.87], [-7.74, 6.05, 30.26], [2.73, 4.74, 43.28], [-11.38, 11.65, 42.64], [1.32, 6.14, 41.96], [1.14, 3.93, 41.15], [-0.96, 6.03, 41.29], [3.61, 3.86, 41.23], [-9.51, 12.18, 41.22], [1.23, 6.23, 40.24], [-11.34, 11.61, 39.65], [-0.25, 7.72, 39.08], [2.75, 4.71, 39.01], [0.04, 5.03, 38.41], [-10.14, 12.81, 37.78], [-10.27, 10.54, 36.85], [1.98, 3.09, 36.85], [0.61, 6.85, 36.85], [1.89, 5.58, 36.85], [-10.13, 12.8, 35.94], [0.04, 5.02, 35.29], [2.75, 4.7, 34.67], [-0.25, 7.71, 34.62], [-11.34, 11.61, 34.07], [1.24, 6.2, 33.43], [1.14, 3.91, 32.47], [-0.98, 6.04, 32.44], [3.58, 3.86, 32.43], [-9.55, 12.16, 32.46], [1.28, 6.13, 31.66], [-11.42, 11.65, 31.05], [2.78, 4.93, 30.23], [-5.66, 8.34, 43.28], [-5.39, 5.66, 42.64], [-7.07, 9.74, 41.96], [-7.25, 7.52, 41.15], [-9.35, 9.62, 41.29], [-4.78, 7.45, 41.23], [-3.52, 6.18, 41.22], [-7.16, 9.83, 40.24], [-5.35, 5.62, 39.65], [-8.64, 11.32, 39.08], [-5.64, 8.31, 39.01], [-8.35, 8.62, 38.41], [-4.15, 6.82, 37.78], [-4.28, 4.55, 36.85], [-6.42, 6.68, 36.85], [-7.78, 10.45, 36.85], [-6.5, 9.18, 36.85], [-4.13, 6.81, 35.94], [-8.34, 8.62, 35.29], [-5.62, 8.31, 34.66], [-8.64, 11.31, 34.61], [-5.34, 5.61, 34.07], [-7.13, 9.82, 33.39], [-7.22, 7.53, 32.52], [-9.38, 9.65, 32.44], [-4.72, 7.49, 32.42], [-3.47, 6.22, 32.47], [-7.05, 9.74, 31.61], [-5.32, 5.63, 31.2], [-5.8, 8.09, 30.24]], "largest_force_eV_per_A": 0.057}, "notes_on_the_results": {"warnings": ["The joined cell has rearranged, moving an atom of Sr in Sr₄P₂O by 1.9 Å, and another search could end elsewhere.", "The crystals have begun to react or mix, and the values include that. These atoms have lost at least half of their shortest bonds to their own crystal, and are bonded to the other: 2 Sr of Sr₄P₂O (from O to B)."]}, "run_times": ["structure search with the learned potential PET-MAD and D3 (225 atoms): 353 s on 16 vCPUs (AMD EPYC).", "r²SCAN+rVV10 potentials and edges of a bulk crystal in our DFT code (7 atoms): 6 s on 16 vCPUs (AMD EPYC).", "HSE06 band edges of a bulk crystal in our DFT code (7 atoms): 9 s on 16 vCPUs (AMD EPYC).", "r²SCAN+rVV10 relaxation of a slab in our DFT code, 3 runs (225 atoms): 548 to 2,236 s each on 60 vCPUs (AMD EPYC, Intel Xeon).", "r²SCAN+rVV10 single point of a slab in our DFT code, 3 runs (225 atoms): 224 to 326 s each on 60 vCPUs (AMD EPYC, Intel Xeon).", "r²SCAN+rVV10 relaxation of a slab in our DFT code, 4 runs (105 to 120 atoms): 273 to 503 s each on 16 vCPUs (Intel Xeon).", "r²SCAN+rVV10 single point of a slab in our DFT code, 4 runs (105 to 120 atoms): 147 to 219 s each on 16 vCPUs (Intel Xeon)."]}